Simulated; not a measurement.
{"property": "how strain changes a point defect's energies", "host": "monoclinic HfO2", "formula": "HfO2", "defect": "Mg on a site of Hf paired with N on a site of O", "symbol": "Mg_Hf–N_O", "method": "Plane-wave PAW DFT, in a supercell of 144 sites with one k-point away from Γ, Gaussian smearing of 0.01 eV and no symmetry, at 0 K and without vibrations, dispersion or spin–orbit coupling. Each charge starts from its own lowest site, structure and spin, which a search of many sites, rebonded shapes and random moves had found in r²SCAN and HSE06, without strain and with an older build. HSE06 relaxed the atoms to 0.005 eV/Å without strain, and to 0.01 at each strain of the series. DD-r²SCAN and r²SCAN each moved the atoms again, without strain. Each method has its own lattice and elastic constants, and its cutoff's middle is 510 eV in HSE06, 570 eV in DD-r²SCAN and 570 eV in r²SCAN. DD-r²SCAN is a dielectric-dependent global hybrid on r²SCAN, whose 22.0% of exact exchange is the inverse of r²SCAN's optical permittivity. Each relaxed cell was searched for lower electronic states, with an open shell's net spin held. A strained one starts from the unstrained structure and magnetic order, so another form may come lower under strain. Dipoles come from the stress less the perfect supercell's, averaged over the defect's own symmetry. Charged formation energies have Kumagai and Oba's correction, with r²SCAN's static permittivity and its slope in the strain. Their dipoles take the band edge's own slope, in place of the program's estimated offset.", "known_error": "Against measurements, and as a share of their mean size, HSE06 missed the volumes of 12 dopants in Si, Ge, GaAs and diamond by 20% on average, the pressure shifts of 16 levels in Si, Ge, GaAs and InP by 19%, and the traceless dipoles of 6 defects in Si and diamond by 26%, with every clear sign right. Most of those levels' shifts are largely the band's own. No other host was checked, and so no oxide or nitride.", "definitions": "Strain and stress are positive in tension. The conventional cell's a lies along x and its b in the plane of x and y, and tensors are listed as xx, yy, zz, yz, xz and xy. The elastic dipole is minus the formation energy's slope in the strain, with the atoms' chemical potentials fixed. The relaxation volume is that energy's slope in the pressure, where 1 Å³ is 6.24 meV/GPa. It's the crystal's change of volume at a fixed number of sites. An atom's listed neighbours are only its nearest, and may leave out bonds that are over about a tenth longer. A charged defect's values depend on where its electrons go, and have the Fermi level tied to the valence band's top unless they name the conduction band. Where a strain splits either edge, dipoles and slopes take its mean, while the series takes the highest valence state and the lowest conduction one. Under biaxial strain the crystal is a film on the named plane with a free face, and under uniaxial stress a bar along the named direction with free sides, both by linear elasticity. The values hold only for the printed form and its copies under the host's symmetry. Any form on an unlike site or along an unlike bond wasn't strained, though it can lie close in energy and have slopes of the other sign.", "notes": ["By the search it can also take the charge -3, +3 and +5, at which it wasn't strained.", "All the methods share a supercell and k-point that needn't have the host's symmetry. Where an unpaired electron has nearly equal orbitals to choose from, that can pick one or turn the dipole."], "host_crystal": {"space_group": "P2_1/c", "a_b_c_Å": {"HSE06": [5.127, 5.174, 5.302], "DD-r²SCAN": [5.102, 5.164, 5.274], "r²SCAN": [5.113, 5.182, 5.295]}, "β_in_HSE06_degrees": 99.6, "volume_per_atom_Å3": {"HSE06": 11.56, "DD-r²SCAN": 11.42, "r²SCAN": 11.53}, "bulk_modulus_GPa": {"HSE06": 209, "DD-r²SCAN": 202, "r²SCAN": 195}, "elastic_constants_in_HSE06_GPa": {"C11": 358, "C12": 180, "C13": 107, "C15": 45, "C22": 421, "C23": 174, "C25": -9, "C33": 305, "C35": 2, "C44": 97, "C46": -11, "C55": 101, "C66": 141}, "band_gap_eV": {"HSE06": 5.72, "DD-r²SCAN": 6.59, "r²SCAN": 4.59}, "gap_under_pressure_meV_per_GPa": {"HSE06": 0.4, "DD-r²SCAN": 7.8, "r²SCAN": 5.4}, "dipole_to_add_per_unit_charge_for_the_conduction_band_in_HSE06_eV": [0.9, 1.7, -2.1, 0.0, -2.7, 0.0]}, "states": [{"charge": 2, "net_spin_μB": 1, "structure_in_HSE06": {"point_group_within_0.04_Å": "1", "in_words": "One Mg has 4 O at 1.93 to 2.02 Å and 1 N at 2.03 Å, and lies 0.83 Å from a site of Hf, which in the perfect crystal has 7 neighbours at a mean 2.15 Å. One N lies between the sites, with 2 O at 1.30 to 1.35 Å and 1 Mg at 2.03 Å. A site of O, which in the perfect crystal has 3 neighbours at a mean 2.08 Å, is empty, with 2 Hf at 2.26 to 2.30 Å and 1 Mg at 2.71 Å from its middle. The host's other largest moves are O by 0.46 Å and O by 0.30 Å. The largest moments, in μB, are 0.49 on N, 0.21 on O and 0.14 on O.", "nearest_atoms_Å": ["Mg -1.47 0.09 -0.29", "N 0.40 0.72 0.18", "O 0.65 1.67 -0.67", "O 0.35 1.18 1.45", "O -1.44 -1.28 -1.64", "O -2.28 1.44 0.91", "O -1.85 -1.33 1.06", "O -1.82 1.35 -1.83", "O 3.08 -1.27 0.92", "Hf 2.34 -2.48 -0.71", "Hf 1.91 -0.12 2.14"]}, "Bader_charges_and_volumes_in_HSE06": "Mg +1.74 e and 4.5 Å³; N +0.12 e and 10.7 Å³; the perfect host's Hf +2.77 e and 9.8 Å³; the perfect host's O -1.39 e and 12.5 Å³", "elastic_dipole_eV": {"HSE06": [7.9, 9.4, 5.9, 2.2, 3.1, -0.3], "DD-r²SCAN": [6.8, 9.5, 4.3, 2.2, 3.4, -0.3], "r²SCAN": [7.2, 9.2, 4.6, 2.0, 3.2, -0.4]}, "relaxation_volume_Å3": {"HSE06": 5.0, "DD-r²SCAN": 3.8, "r²SCAN": 4.3}, "relaxation_volume_with_the_Fermi_level_at_the_conduction_band_Å3": {"HSE06": 5.2, "DD-r²SCAN": 6.3, "r²SCAN": 6.0}, "slopes_of_the_formation_energy": {"meV_per_%_of_biaxial_strain": {"(0 0 1)": {"HSE06": -109, "DD-r²SCAN": -112, "r²SCAN": -110}}, "meV_per_%_of_strain_under_uniaxial_stress": {"[1 0 0]": {"HSE06": -21, "DD-r²SCAN": -9, "r²SCAN": -15}}}}, {"charge": 1, "net_spin_μB": 0, "structure_in_HSE06": {"point_group_within_0.1_Å": "1", "in_words": "One Mg has 4 O at 1.95 to 2.03 Å and 1 N at 1.97 Å, and lies 0.69 Å from a site of Hf, which in the perfect crystal has 7 neighbours at a mean 2.15 Å. One N lies between the sites, with 2 O at 1.41 to 1.45 Å, 1 Mg at 1.97 Å and 1 Hf at 2.30 Å. A site of O, which in the perfect crystal has 3 neighbours at a mean 2.08 Å, is empty, with 2 Hf at 2.21 to 2.24 Å and 1 Mg at 2.59 Å from its middle. The host's other largest moves are O by 0.38 Å and O by 0.34 Å.", "nearest_atoms_Å": ["Mg -1.42 0.17 -0.31", "N 0.44 0.59 0.23", "O 0.68 1.61 -0.71", "O 0.18 1.21 1.52", "O -1.53 -1.22 -1.67", "O -2.39 1.48 0.86", "O -1.90 1.39 -1.86", "O -1.95 -1.28 1.02", "Hf 1.76 -0.01 2.01", "Hf 2.25 -2.41 -0.73"]}, "Bader_charges_and_volumes_in_HSE06": "Mg +1.74 e and 4.6 Å³; N -0.28 e and 11.3 Å³", "elastic_dipole_eV": {"HSE06": [9.6, 3.0, -0.7, 3.7, 1.0, 0.3], "DD-r²SCAN": [9.5, 2.6, -1.1, 3.7, 1.1, 0.5], "r²SCAN": [9.6, 3.0, -0.6, 3.3, 1.2, 0.4]}, "relaxation_volume_Å3": {"HSE06": 2.9, "DD-r²SCAN": 2.6, "r²SCAN": 3.0}, "relaxation_volume_with_the_Fermi_level_at_the_conduction_band_Å3": {"HSE06": 2.9, "DD-r²SCAN": 3.9, "r²SCAN": 3.8}, "slopes_of_the_formation_energy": {"meV_per_%_of_biaxial_strain": {"(0 0 1)": {"HSE06": -129, "DD-r²SCAN": -128, "r²SCAN": -128}}, "meV_per_%_of_strain_under_uniaxial_stress": {"[1 0 0]": {"HSE06": -81, "DD-r²SCAN": -79, "r²SCAN": -79}}}}, {"charge": 0, "net_spin_μB": 1, "structure_in_HSE06": {"point_group_within_0.04_Å": "1", "in_words": "One Mg has 6 O at 2.00 to 2.29 Å and 1 N at 2.37 Å, and lies 0.28 Å from a site of Hf, which in the perfect crystal has 7 neighbours at a mean 2.15 Å. One N has 1 O at 1.36 Å and 2 Hf at 2.21 to 2.24 Å, and lies 0.70 Å from a site of O, which in the perfect crystal has 3 neighbours at a mean 2.08 Å. The host's other largest moves are O by 0.89 Å. The largest moments, in μB, are 0.61 on N and 0.20 on O.", "nearest_atoms_Å": ["Mg -0.58 -0.68 -0.78", "N 0.59 0.70 0.75", "O 0.66 1.06 -0.56", "O -1.20 -1.96 -2.18", "O 1.23 -1.56 -0.38", "O -1.62 -2.01 0.50", "Hf -0.99 1.77 1.87", "Hf 2.03 -0.90 1.39", "O -1.50 0.65 -2.38", "O -2.05 0.69 0.33"]}, "Bader_charges_and_volumes_in_HSE06": "Mg +1.77 e and 4.9 Å³; N -0.58 e and 11.2 Å³", "elastic_dipole_eV": {"HSE06": [4.3, -2.5, -0.2, 1.5, 3.0, -1.0], "DD-r²SCAN": [5.2, -3.0, 1.4, 1.8, 2.5, -1.2], "r²SCAN": [5.0, -2.5, 1.0, 1.6, 2.6, -1.1]}, "relaxation_volume_Å3": {"HSE06": 0.6, "DD-r²SCAN": 1.7, "r²SCAN": 1.5}, "slopes_of_the_formation_energy": {"meV_per_%_of_biaxial_strain": {"(0 0 1)": {"HSE06": -10, "DD-r²SCAN": -1, "r²SCAN": -7}}, "meV_per_%_of_strain_under_uniaxial_stress": {"[1 0 0]": {"HSE06": -38, "DD-r²SCAN": -50, "r²SCAN": -46}}}}], "levels": [{"transition": "(+2/+1)", "above_the_valence_band_eV": {"HSE06": 2.0, "DD-r²SCAN": 2.44, "r²SCAN": 1.22}, "growth_of_its_distance_from_the_valence_band_meV_per_GPa": {"HSE06": -14, "DD-r²SCAN": -7, "r²SCAN": -8}, "growth_of_its_distance_from_the_conduction_band_meV_per_GPa": {"HSE06": 14, "DD-r²SCAN": 15, "r²SCAN": 14}}, {"transition": "(+1/0)", "notes": ["These charges' lowest forms are different centres, on unlike sites, along unlike axes or with their parts exchanged. So this level and its shifts hold only if the defect can move from one to the other."], "above_the_valence_band_eV": {"HSE06": 2.24, "DD-r²SCAN": 2.46, "r²SCAN": 1.26}, "growth_of_its_distance_from_the_valence_band_meV_per_GPa": {"HSE06": -14, "DD-r²SCAN": -6, "r²SCAN": -9}, "growth_of_its_distance_from_the_conduction_band_meV_per_GPa": {"HSE06": 15, "DD-r²SCAN": 13, "r²SCAN": 14}}], "agreement_of_the_methods": "Each of the defect's volumes and slopes has 3 methods. Of the 15 that aren't close to zero, they agree on every sign, and their range is a median 24% of the largest size. They agree on the order of the charges' volumes.", "series_in_HSE06": {"hydrostatic_pressure": {"volume_change_%": [-1.5, 0.0, 1.5], "pressure_GPa": [3.05, 0.0, -3.16], "band_gap_eV": [5.732, 5.718, 5.723], "charge_+2": {"change_in_formation_energy_meV": [85, 0, -114], "the_same_at_the_conduction_band_meV": [112, 0, -104], "mean_distance_from_Mg_to_its_4_nearest_O_Å": [1.968, 1.98, 1.993], "mean_distance_from_N_to_its_2_nearest_O_Å": [1.326, 1.326, 1.327]}, "charge_+1": {"change_in_formation_energy_meV": [53, 0, -60], "the_same_at_the_conduction_band_meV": [67, 0, -55], "mean_distance_from_Mg_to_its_4_nearest_O_Å": [1.994, 2.007, 2.021], "mean_distance_from_N_to_its_2_nearest_O_Å": [1.431, 1.431, 1.432]}, "charge_0": {"change_in_formation_energy_meV": [24, 0, -5], "mean_distance_from_Mg_to_its_4_nearest_O_Å": [2.068, 2.078, 2.089], "mean_distance_from_N_to_its_1_nearest_O_Å": [1.362, 1.363, 1.363]}, "(+2/+1)_above_the_valence_band_eV": [1.968, 2.0, 2.053], "(+1/0)_between_different_centres_above_the_valence_band_eV": [2.208, 2.238, 2.293]}, "biaxial_strain_on_(0 0 1)": {"strain_%": [-2.0, -1.0, 0.0, 1.0, 2.0], "stress_GPa": [-8.91, -4.41, 0.0, 4.24, 8.28], "volume_change_per_unit_strain": 1.08, "band_gap_eV": [5.882, 5.782, 5.718, 5.67, 5.63], "rise_of_the_valence_top_beyond_its_mean_slope_meV": [-37, -8, 0, -7, -28], "charge_+2": {"change_in_formation_energy_meV": [105, 82, 0, -131, -305], "the_same_at_the_conduction_band_meV": [433, 210, 0, -227, -481], "mean_distance_from_Mg_to_its_4_nearest_O_Å": [1.973, 1.976, 1.98, 1.986, 1.993], "mean_distance_from_N_to_its_2_nearest_O_Å": [1.326, 1.326, 1.326, 1.327, 1.327]}, "charge_+1": {"change_in_formation_energy_meV": [190, 113, 0, -144, -317], "the_same_at_the_conduction_band_meV": [353, 177, 0, -192, -405], "mean_distance_from_Mg_to_its_4_nearest_O_Å": [1.999, 2.003, 2.007, 2.013, 2.02], "mean_distance_from_N_to_its_2_nearest_O_Å": [1.429, 1.43, 1.431, 1.433, 1.433]}, "charge_0": {"change_in_formation_energy_meV": [-19, -1, 0, -20, -60], "mean_distance_from_Mg_to_its_4_nearest_O_Å": [2.041, 2.059, 2.078, 2.098, 2.118], "mean_distance_from_N_to_its_1_nearest_O_Å": [1.359, 1.361, 1.363, 1.364, 1.366]}, "(+2/+1)_above_the_valence_band_eV": [2.084, 2.03, 2.0, 1.987, 1.988], "(+1/0)_between_different_centres_above_the_valence_band_eV": [2.029, 2.124, 2.238, 2.361, 2.494], "notes": ["At -2%, the two levels of the charge +1 are in reverse order, so these forms give it no stable range there, though another of its centres might."]}, "uniaxial_stress_along_[1 0 0]": {"strain_%": [-1.0, 0.0, 1.0], "stress_GPa": [-2.48, 0.0, 2.59], "volume_change_per_unit_strain": 0.49, "band_gap_eV": [5.737, 5.718, 5.7], "charge_+2": {"change_in_formation_energy_meV": [11, 0, -29], "the_same_at_the_conduction_band_meV": [49, 0, -65], "mean_distance_from_Mg_to_its_4_nearest_O_Å": [1.98, 1.98, 1.981], "mean_distance_from_N_to_its_2_nearest_O_Å": [1.328, 1.326, 1.326]}, "charge_+1": {"change_in_formation_energy_meV": [76, 0, -85], "the_same_at_the_conduction_band_meV": [95, 0, -103], "mean_distance_from_Mg_to_its_4_nearest_O_Å": [2.007, 2.007, 2.008], "mean_distance_from_N_to_its_2_nearest_O_Å": [1.432, 1.431, 1.431]}, "charge_0": {"change_in_formation_energy_meV": [39, 0, -37], "mean_distance_from_Mg_to_its_4_nearest_O_Å": [2.075, 2.078, 2.082], "mean_distance_from_N_to_its_1_nearest_O_Å": [1.362, 1.363, 1.364]}, "(+2/+1)_above_the_valence_band_eV": [2.065, 2.0, 1.944], "(+1/0)_between_different_centres_above_the_valence_band_eV": [2.201, 2.238, 2.285]}}, "run_times": ["HSE06 relaxation and search for lower states of the perfect supercell, in the DFT code (144 atoms): 42 s on one H200.", "HSE06 relaxation and search for lower states, in the DFT code, 3 runs (144 atoms): 43 to 50 s each on one H100.", "HSE06 relaxations and searches for lower states under strain of the perfect supercell, in the DFT code, 2 runs (144 atoms): 76 to 92 s each on one H200.", "HSE06 relaxations and searches for lower states under strain of the perfect supercell, in the DFT code (144 atoms): 138 s on one H100.", "HSE06 relaxations and searches for lower states under strain, in the DFT code, 3 runs (144 atoms): 278 to 321 s each on one H100.", "DD-r²SCAN relaxation and search for lower states of the perfect supercell, in the DFT code (144 atoms): 56 s on one H200.", "DD-r²SCAN relaxation and search for lower states, in the DFT code, 3 runs (144 atoms): 59 to 68 s each on one H100.", "r²SCAN relaxation and search for lower states of the perfect supercell, in the DFT code (144 atoms): 178 s on 16 vCPUs (AMD EPYC).", "r²SCAN relaxation and search for lower states, in the DFT code, 3 runs (144 atoms): 406 to 828 s each on 16 vCPUs (Intel Xeon)."]}